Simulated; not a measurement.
{"reaction": "Ru(cymene) + H2 → RuH2(cymene)", "what": "Oxidative addition in the gas: the metal inserts into the H–H bond of H2.", "abbreviations": {"cymene": "p-cymene, C10H14"}, "about": "One reaction of two uncharged molecules in the gas. The first is a precursor for atomic layer or chemical vapour deposition, a fragment of one or the product of its earlier exchanges, and the other a co-reactant, etchant, by-product or radical that it may meet. Such reactions run where doses overlap, and are only analogues of those on a surface. The reaction was listed by rule, so the same pair may react faster in another way, and its molecules may never have been made. Each is taken as a monomer, though some, such as BH3 and many of Al's, dimerise. Formulas show which atoms are joined, and no multiple bonds.", "method": {"program": "PySCF 2.15.1, in Gaussian basis sets with density fitting. Elements beyond Kr have scalar-relativistic core potentials, and lighter ones no relativity.", "search": "The learned potential OrbMol-v2 searched each molecule's shapes, conformers and spins. It sought the path from random guesses with the bonds half made, and by drawing the free molecules together, and followed each saddle down on both sides. Isomers of one complex are taken to interconvert freely.", "structures": "The lowest few forms of each molecule and the lowest path's saddles were relaxed in ωB97X-D3(BJ), in def2-TZVP with def2-SVP on C and H. So were that path's intermediates, and the reactants' complex and the deepest one where the potential binds them by over 34 kJ/mol, in one whole spin. That functional also gave the harmonic vibrations (by finite differences), the dipoles, the Mayer bond orders and the Hirshfeld charges, whose free atoms are spherical, spin-restricted Hartree–Fock ones. A structure that is marked as repeated is ωB97X-V's instead, as are its vibrations.", "energies": "Single points on those structures in def2-TZVPD, with no counterpoise correction. ωB97M-V is the main method, and each molecule has the spin that is lowest in it. Open shells are unrestricted, and so is a singlet saddle, pair's complex or molecule with a partly filled d shell, where ωB97X-D3(BJ) finds that lower. Those states were tested for stability only in that functional, from which the others start. The d⁰ molecules of Cr, Ru and Os were tested too, unless a doubt says otherwise, but are taken as open shells only where all four functionals prefer that by 8 kJ/mol or more, since exact exchange favours it. Other singlet molecules are restricted and untested. r²SCAN has no exact exchange, and usually puts barriers too low. Spin–orbit coupling is left out, but for the levels of free O, OH and halogen atoms, which are from separate first-order PBE0 runs in our DFT code.", "thermal_terms": "Ideal gases at 1 bar, of rigid rotors with unscaled harmonic vibrations, each in one conformer. The entropy of modes under about 100 cm⁻¹ is damped by Grimme's formula. All the methods share these terms.", "rates": "Transition-state theory from the free reactants over each saddle, with Eckart's tunnelling. That is in series with their meeting, as hard spheres 5 Å across, and with the products' parting, by detailed balance with such a meeting (or for a single product, with its falling apart at kT/h). They're forward rates, in the limit of high pressure, with any complex in a steady state. An error of 10 kJ/mol changes one eightfold at 300 °C. The shared entropies' error can be tenfold too, and isn't in the spread."}, "known_errors": ["Against measurements on small molecules, ωB97M-V missed three of our five marks. Its reaction enthalpies are off by 7 kJ/mol on average (8%) in 27 cases with no transition metal, which passed, and by 20 (24%) in 14 with one, which missed. Its 16 rates of abstraction are off threefold on average, which passed. Its 12 other rates are off twentyfold, and their changes between like cases by 106%, which missed. The worst are its only two of transition metals: Ti(NMe2)4 with NH3 is ten million times too slow, for no known reason, and Fe(CO)4 with H2, which changes spin, 20,000 times too fast. Its 20 activation energies are off by 7 kJ/mol (42%), which missed. In that order CCSD(T), which lacks that Ti case, is off by 6%, 16%, elevenfold, eightfold and 21%. Four more cases have no calculated rate. Nearly all the rates are of silanes and germanes, and none is of Mo, W, Ru, Rh or Ir, nor of an exchange between centres, a silylation, an addition to an oxo or a transfer of O.", "In 47 random cases with a rate, most of them small, a separate search from other random starts gave one over ten times higher in 1 (2%), by 300,000 times, and over ten times lower in 2.", "DFT refines only the potential's lowest saddle for a stage, unless that fails. "], "molecules": {"Ru(cymene)": {"repeated": "So it was repeated in ωB97X-V, which gave any structure and vibrations here. ", "spin": "triplet", "other_spins_over_it_kJ_mol": {"singlet, as one determinant that mixes spins (⟨S²⟩ is 1.01 in ωB97M-V), so the pure spin's gap can be twice this": {"ωB97M-V": 33.0, "PW6B95-D3(BJ)": 28.9, "PBE0-D3(BJ)": 31.7, "r²SCAN-D4": 36.2}}, "charges_e": ["Ru +0.19"], "dipole_D": 0.45, "symmetry_number": 1}, "H2": {"spin": "singlet", "reacting_bonds": ["H–H 0.76 Å, order 1.00"], "dipole_D": 0.0, "symmetry_number": 2}, "RuH2(cymene)": {"spin": "singlet", "reacting_bonds": ["Ru–H 1.60 Å, order 0.91"], "charges_e": ["Ru +0.25"], "dipole_D": 3.39, "symmetry_number": 1}}, "the_parted_bond_in_the_product": "H–H 1.91 Å, order 0.02", "reaction_enthalpy_at_298_K_kJ_mol": {"ωB97M-V": -138.6, "PW6B95-D3(BJ)": -131.7, "PBE0-D3(BJ)": -139.7, "r²SCAN-D4": -158.9, "range": "27.2 kJ/mol, 19% of their mean size", "signs": "agree"}, "of_which_zero_point_kJ_mol": 19.5, "reaction_entropy_at_298_K_J_mol_K": -132.3, "ωB97M-V_reaction_free_energy_at_1_bar_kJ_mol": {"100 °C": -89.1, "200 °C": -75.3, "300 °C": -61.4, "400 °C": -47.4}, "paths": [{"whole_spin": "singlet", "tries": 76, "path": "The lowest found. A lower one may exist.", "stages": [{"no_barrier": "On the potential the free reactants can fall together into the product with no barrier. ωB97X-D3(BJ) single points at 25 places on that approach, from +55 to -152 kJ/mol over those molecules in their lowest spins, show none over 4 kJ/mol, though one between two of them wouldn't show, and that functional and basis tend to bind more than ωB97M-V does."}]}, {"whole_spin": "triplet", "tries": 240, "path": "The lowest found, which DFT didn't confirm whole, so it has no rate. A lower one may exist.", "stages": [{"repeated": "So it was repeated in ωB97X-V, which gave any structure and vibrations here.", "no_saddle_in_DFT": "The potential has one between the reactants' complex and an intermediate with both the old and the new bonds. DFT converged one from it, but its descents didn't reach those minima.", "electronic_energy_of_the_potentials_saddle_over_the_free_reactants_kJ_mol": {"ωB97M-V": -11.2, "PW6B95-D3(BJ)": -15.8, "PBE0-D3(BJ)": -11.6, "r²SCAN-D4": -7.9, "range": "7.9 kJ/mol, 68% of their mean size", "signs": "agree"}}, {"imaginary_mode_cm-1": "656i", "enthalpy_over_the_free_reactants_at_298_K_kJ_mol": {"ωB97M-V": -67.4, "PW6B95-D3(BJ)": -57.7, "PBE0-D3(BJ)": -73.3, "r²SCAN-D4": -93.9, "range": "36.2 kJ/mol, 50% of their mean size", "signs": "agree"}, "of_which_zero_point_kJ_mol": 8.5, "entropy_at_298_K_J_mol_K": -111.2, "parting": ["H–H 1.28 Å, order 0.24"], "forming": ["Ru–H 1.62 Å, order 0.73", "Ru–H 1.62 Å, order 0.74"], "charge_on_the_first_reactants_atoms_e": 0.17, "spin_on_them": 1.9, "structure_Å": "Ru 0.00 0.00 0.00; C -2.19 -2.32 1.42; H -2.47 -3.39 1.34; H -1.98 -2.11 2.48; H -3.06 -1.72 1.11; C -1.00 -2.03 0.56; C 0.31 -2.00 1.08; H 0.46 -2.15 2.15; C 1.43 -1.70 0.25; H 2.43 -1.67 0.68; C 1.28 -1.60 -1.17; C 2.50 -1.45 -2.05; H 3.29 -1.02 -1.41; C 2.98 -2.83 -2.52; H 3.18 -3.50 -1.66; H 3.91 -2.75 -3.11; H 2.21 -3.31 -3.15; C 2.29 -0.50 -3.23; H 1.60 -0.92 -3.97; H 1.88 0.46 -2.89; H 3.25 -0.32 -3.75; C -0.03 -1.61 -1.69; H -0.19 -1.45 -2.76; C -1.16 -1.73 -0.83; H -2.17 -1.71 -1.26; H -0.41 1.22 -0.98; H 0.78 1.32 -0.50"}], "lowest_complexes_found": [{"what": "an intermediate with both the old and the new bonds", "enthalpy_over_the_free_reactants_at_298_K_kJ_mol": {"ωB97M-V": -80.3, "PW6B95-D3(BJ)": -75.0, "PBE0-D3(BJ)": -88.5, "r²SCAN-D4": -103.3, "range": "28.3 kJ/mol, 33% of their mean size", "signs": "agree"}, "entropy_at_298_K_J_mol_K": -108.5, "parting": ["H–H 0.89 Å, order 0.60"], "forming": ["Ru–H 1.75 Å, order 0.42", "Ru–H 1.74 Å, order 0.38"], "charge_on_the_first_reactants_atoms_e": 0.03, "spin_on_them": 1.89}]}], "rates": {"whole_spin": "singlet", "no_saddle": "The methods enter only by the reaction's free energy, so their agreement says nothing of the rate's error.", "°C": [100, 200, 300, 400], "log10_rate_constant_cm3_per_molecule_and_s": {"hard spheres": [-8.8, -8.8, -8.7, -8.7]}, "ωB97M-V_log10_chance_per_collision": [0.0, 0.0, 0.0, 0.0], "ωB97M-V_limited_at_300_°C_by": "the reactants' meeting, so this is only a ceiling, and the need to line up can make the real rate far lower"}, "doubts": ["A single product has to lose its energy in collisions, so at a reactor's low pressure the rate can be far lower, or the product may fall apart in another way.", "Some of these results are doubtful; see the notes after them."], "notes_on_the_results": {"doubts": ["The rate is the singlet path's, which the reactants in their lowest spins can reach only by a change of spin. That crossing wasn't calculated, and can make it far slower."]}, "run_times": ["search over shapes, conformers and spins, with the learned potential OrbMol-v2, 2 runs (25 to 27 atoms): 160 to 196 s each on 16 vCPUs (AMD EPYC).", "ωB97X-D3(BJ) relaxations and vibrations, and single points in four functionals, in PySCF, 2 runs (25 to 27 atoms): 4,987 to 5,229 s each on 16 vCPUs (AMD EPYC, Intel Xeon).", "search over shapes, conformers and spins, with the learned potential OrbMol-v2 (2 atoms): 12 s on 4 vCPUs (Intel Xeon).", "ωB97X-D3(BJ) relaxations and vibrations, and single points in four functionals, in PySCF (2 atoms): 8 s on 4 vCPUs (AMD EPYC).", "search for a reaction's path, with the learned potential OrbMol-v2, 3 runs (27 atoms): 651 to 1,112 s each on 16 vCPUs (AMD EPYC, Intel Xeon).", "ωB97X-D3(BJ) single points along a path, in PySCF (27 atoms): 1,539 s on 8 vCPUs (AMD EPYC).", "ωB97X-D3(BJ) saddle search and vibrations, and single points in four functionals, in PySCF, 2 runs (27 atoms): 3,970 to 18,926 s each on 8 vCPUs (AMD EPYC, Intel Xeon).", "ωB97X-V saddle search and vibrations, and single points in four functionals, in PySCF (27 atoms): 19,698 s on 32 vCPUs (AMD EPYC).", "ωB97X-D3(BJ) relaxation of a complex, its vibrations, and single points in four functionals, in PySCF (27 atoms): 4,834 s on 8 vCPUs (AMD EPYC).", "ωB97X-V relaxations and vibrations, and single points in four functionals, in PySCF (25 atoms): 3,333 s on 32 vCPUs (Intel Xeon)."]}